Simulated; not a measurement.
{"reaction": "HfCl4 + Si(OH)(OSiH3)3 → Hf(OH)Cl3 + SiCl(OSiH3)3", "site": "Si(OH)(OSiH3)3 stands for a lone silanol. The surface is silica.", "what": "Exchange. It breaks Hf–Cl and Si–O, and makes Hf–O and Si–Cl.", "about": "In area-selective deposition, unwanted growth often starts at a few sites or flaws of the surface that should stay bare. This is one first reaction at such a site, of a precursor, a fragment of one, an inhibitor, a co-reactant or a by-product. The second reactant is a small molecule that stands for one site of a surface, and its other groups only cap the bonds that would go on into the solid. It's free in the gas, so it lacks the solid's stiffness, crowding and neighbouring sites, and a cap that bends round and binds can set a value or a trend. Each molecule is taken as a monomer, though some dimerise, as many of Al's do. The entropies and rates are those of two free molecules, so they don't give a chance of sticking to a surface. The reaction was listed by rule, so the same pair may react faster in another way, and its molecules may never have been made. A complex may be held by a cap, and needn't be the lowest. Formulas show which atoms were joined at the start, and no multiple bonds.", "method": {"program": "PySCF 2.15.1, in Gaussian basis sets with density fitting. Elements beyond Kr have scalar-relativistic core potentials, and lighter ones no relativity.", "search": "The learned potential OrbMol-v2 searched each molecule's shapes, conformers and spins. It sought the path from random guesses with the bonds half made, and by drawing the free molecules together, and followed each saddle down on both sides. Isomers of one complex are taken to interconvert freely.", "structures": "The lowest few forms of each molecule and the lowest path's saddles were relaxed in ωB97X-D3(BJ), in def2-TZVP with def2-SVP on C and H. So were that path's intermediates, and the reactants' complex and the deepest one where the potential binds them by over 34 kJ/mol, in one whole spin. That functional also gave the harmonic vibrations (by finite differences), the dipoles, the Mayer bond orders and the Hirshfeld charges, whose free atoms are spherical, spin-restricted Hartree–Fock ones.", "energies": "Single points on those structures in def2-TZVPD, with no counterpoise correction. ωB97M-V is the main method, and each molecule has the spin that is lowest in it. Open shells are unrestricted, and so is a singlet saddle, pair's complex or molecule with a partly filled d shell, where ωB97X-D3(BJ) finds that lower. Those states were tested for stability only in that functional, from which the others start. The d⁰ molecules of Cr, Ru and Os were tested too, unless a doubt says otherwise, but are taken as open shells only where all four functionals prefer that by 8 kJ/mol or more, since exact exchange favours it. Other singlet molecules are restricted and untested. r²SCAN has no exact exchange, and usually puts barriers too low. Spin–orbit coupling is left out, but for the levels of free O, OH and halogen atoms, which are from separate first-order PBE0 runs in our DFT code.", "CCSD(T)": "On restricted Hartree–Fock orbitals with a frozen core, in def2-TZVPP, plus MP2's change on going to def2-QZVPP. It isn't extrapolated to a complete basis. Transition metals' outer s and p shells, and the d shells of Ga to Br and In to I, are correlated in these valence bases with no counterpoise correction, which overbinds their saddles and complexes (by up to 26 kJ/mol, or 39%, in a few tests in MP2).", "thermal_terms": "Ideal gases at 1 bar, of rigid rotors with unscaled harmonic vibrations, each in one conformer. The entropy of modes under about 100 cm⁻¹ is damped by Grimme's formula. All the methods share these terms.", "rates": "Transition-state theory from the free reactants over each saddle, with Eckart's tunnelling. That is in series with their meeting, as hard spheres 5 Å across, and with the products' parting, by detailed balance with such a meeting (or for a single product, with its falling apart at kT/h). They're forward rates, in the limit of high pressure, with any complex in a steady state. An error of 10 kJ/mol changes one eightfold at 300 °C. The shared entropies' error can be tenfold too, and isn't in the spread."}, "known_errors": ["Against measurements on small molecules, ωB97M-V missed three of our five marks. Its reaction enthalpies are off by 7 kJ/mol on average (8%) in 27 cases with no transition metal, which passed, and by 20 (24%) in 14 with one, which missed. Its 16 rates of abstraction are off threefold on average, which passed. Its 12 other rates are off twentyfold, and their changes between like cases by 106%, which missed. The worst are its only two of transition metals: Ti(NMe2)4 with NH3 is ten million times too slow, for no known reason, and Fe(CO)4 with H2, which changes spin, 20,000 times too fast. Its 20 activation energies are off by 7 kJ/mol (42%), which missed. In that order CCSD(T), which lacks that Ti case, is off by 6%, 16%, elevenfold, eightfold and 21%. Four more cases have no calculated rate. Nearly all the rates are of silanes and germanes, and none is of Mo, W, Ru, Rh or Ir, nor of an exchange between centres, a silylation, an addition to an oxo or a transfer of O.", "In 47 random cases with a rate, most of them small, a separate search from other random starts gave one over ten times higher in 1 (2%), by 300,000 times, and over ten times lower in 2.", "DFT refines only the potential's lowest saddle for a stage, unless that fails. ", "No site's model was checked against a measurement on a surface. So a small difference between two sites may be chance."], "molecules": {"HfCl4": {"spin": "singlet", "reacting_bonds": ["Hf–Cl 2.31 Å, order 1.17"], "charges_e": ["Hf +0.66"], "dipole_D": 0.0, "symmetry_number": 12}, "Si(OH)(OSiH3)3": {"spin": "singlet", "reacting_bonds": ["Si–O 1.63 Å, order 1.34"], "charges_e": ["Si +0.61"], "dipole_D": 0.85, "symmetry_number": 1}, "Hf(OH)Cl3": {"spin": "singlet", "reacting_bonds": ["Hf–O 1.89 Å, order 1.14"], "charges_e": ["Hf +0.72"], "dipole_D": 2.94, "symmetry_number": 3}, "SiCl(OSiH3)3": {"spin": "singlet", "reacting_bonds": ["Si–Cl 2.06 Å, order 1.12"], "charges_e": ["Si +0.57"], "dipole_D": 0.12, "symmetry_number": 3}}, "reaction_enthalpy_at_298_K_kJ_mol": {"ωB97M-V": 21.4, "PW6B95-D3(BJ)": 25.1, "PBE0-D3(BJ)": 24.0, "r²SCAN-D4": 26.1, "CCSD(T)": 26.0, "range": "4.7 kJ/mol, 19% of their mean size", "signs": "agree"}, "of_which_zero_point_kJ_mol": -3.5, "reaction_entropy_at_298_K_J_mol_K": 10.5, "ωB97M-V_reaction_free_energy_at_1_bar_kJ_mol": {"100 °C": 17.5, "200 °C": 16.3, "300 °C": 15.0, "400 °C": 13.6}, "paths": [{"whole_spin": "singlet", "tries": 224, "path": "The lowest found. A lower one may exist.", "stages": [{"imaginary_mode_cm-1": "280i", "enthalpy_over_the_free_reactants_at_298_K_kJ_mol": {"ωB97M-V": 1.9, "PW6B95-D3(BJ)": -1.8, "PBE0-D3(BJ)": 11.2, "r²SCAN-D4": 19.1, "range": "20.9 kJ/mol, 246% of their mean size", "signs": "too near zero to tell"}, "of_which_zero_point_kJ_mol": 6.9, "entropy_at_298_K_J_mol_K": -234.7, "parting": ["Hf–Cl 2.82 Å, order 0.32", "Si–O 1.83 Å, order 0.82"], "forming": ["Hf–O 2.11 Å, order 0.55", "Si–Cl 2.16 Å, order 0.85"], "other_bonds_between_the_two": ["Hf–O 2.25 Å, order 0.38"], "charge_on_the_first_reactants_atoms_e": 0.0, "structure_Å": "Hf 0.00 0.00 0.00; Cl -0.17 2.13 0.98; Cl -2.82 -0.12 0.09; Cl 2.23 -0.58 0.32; Cl -0.10 0.42 -2.30; O -0.87 -1.92 -0.06; H -0.73 -2.81 -0.40; Si -2.01 -1.69 1.35; O -2.26 -3.31 1.33; Si -3.20 -4.20 2.37; H -4.61 -3.76 2.33; H -2.68 -4.11 3.76; H -3.11 -5.60 1.89; O -3.03 -1.36 2.64; Si -4.47 -0.63 2.95; H -4.94 -1.14 4.25; H -5.45 -0.96 1.89; H -4.30 0.84 3.02; O -0.69 -0.82 1.99; Si -0.60 -0.10 3.52; H -0.80 -1.17 4.51; H 0.76 0.45 3.60; H -1.62 0.96 3.65"}], "lowest_complexes_found": [{"what": "the reactants' complex", "enthalpy_over_the_free_reactants_at_298_K_kJ_mol": {"ωB97M-V": -92.0, "PW6B95-D3(BJ)": -93.6, "PBE0-D3(BJ)": -79.7, "r²SCAN-D4": -74.1, "range": "19.5 kJ/mol, 23% of their mean size", "signs": "agree"}, "entropy_at_298_K_J_mol_K": -219.7, "parting": ["Hf–Cl 2.43 Å, order 0.94", "Si–O 1.67 Å, order 1.09"], "forming": ["Hf–O 2.35 Å, order 0.33", "Si–Cl 3.48 Å, order 0.04"], "other_bonds_between_the_two": ["Hf–O 2.34 Å, order 0.27"], "charge_on_the_first_reactants_atoms_e": -0.25}]}], "rates": {"°C": [100, 200, 300, 400], "log10_rate_constant_cm3_per_molecule_and_s": {"ωB97M-V": [-18.9, -18.5, -18.2, -18.0], "PW6B95-D3(BJ)": [-18.3, -18.1, -17.9, -17.7], "PBE0-D3(BJ)": [-20.1, -19.5, -19.0, -18.7], "r²SCAN-D4": [-21.3, -20.4, -19.8, -19.3], "range": [3.0, 2.3, 1.9, 1.6]}, "ωB97M-V_log10_chance_per_collision": [-9.2, -8.9, -8.6, -8.4], "ωB97M-V_limited_at_300_°C_by": "a saddle", "ωB97M-V_tunnelling_factor_at_the_highest_saddle": [1.0, 1.0, 1.0, 1.0]}, "doubts": ["Some of these results are doubtful; see the notes after them."], "notes_on_the_results": {"doubts": ["The highest saddle is also held by another of the model's groups (Hf–O 2.25 Å, order 0.38). Unless that is a neighbouring group of the site itself, a surface may not offer it, so the saddle may lie too low.", "Its highest saddle lies below the free reactants in electronic energy, where transition-state theory overstates the rate. No barrier was sought on the way into the complex before it."]}, "run_times": ["search over shapes, conformers and spins, with the learned potential OrbMol-v2, 4 runs (5 to 18 atoms): 17 to 70 s each on 4 vCPUs (AMD EPYC, Intel Xeon).", "ωB97X-D3(BJ) relaxations and vibrations, and single points in four functionals, in PySCF, 2 runs (5 to 6 atoms): 146 to 181 s each on 8 vCPUs (AMD EPYC, Intel Xeon).", "ωB97X-D3(BJ) relaxations and vibrations, and single points in four functionals, in PySCF, 2 runs (17 to 18 atoms): 841 to 846 s each on 16 vCPUs (AMD EPYC).", "search for a reaction's path, with the learned potential OrbMol-v2, 2 runs (23 atoms): 1,096 to 1,294 s each on 16 vCPUs (AMD EPYC).", "ωB97X-D3(BJ) saddle search and vibrations, and single points in four functionals, in PySCF (23 atoms): 2,492 s on 32 vCPUs (AMD EPYC).", "ωB97X-D3(BJ) relaxation of a complex, its vibrations, and single points in four functionals, in PySCF (23 atoms): 3,630 s on 32 vCPUs (AMD EPYC).", "CCSD(T) in a triple-zeta basis, and MP2 in that and a quadruple-zeta one, in PySCF, 2 runs (5 to 6 atoms): 256 to 349 s each on 8 vCPUs (AMD EPYC, Intel Xeon).", "CCSD(T) in a triple-zeta basis, and MP2 in that and a quadruple-zeta one, in PySCF, 2 runs (17 to 18 atoms): 2,468 to 2,773 s each on 32 vCPUs (AMD EPYC, Intel Xeon)."]}